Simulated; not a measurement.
{"formula": "Ba3MgUS6", "space_group": "R-3c", "property": "magnetic ordering temperature, exchange couplings and magnons", "method": {"name": "r²SCAN+rVV10 fit to collinear orders' energies, with a classical Monte Carlo", "program": "The DFT code and UppASD 6.0.2", "known_error": "Our tests had too few crystals with such spins to give its error."}, "notes": ["These values belong to the calculated collinear order, which may well not be the real one, and another order would have others.", "The couplings are from the energies of collinear orders, with the relaxed crystal held. 10 runs were made, in cells of up to 44 atoms. The k-meshes have 18 to 54 points.", "The Curie–Weiss temperature is much rougher than an ordering temperature, and can have the wrong sign where couplings compete.", "With the same couplings, quantum spins S would have mean-field and Curie–Weiss temperatures (S + 1)/S times as large as these classical ones.", "The remaining notes are on the crystal's structure and ground state.", "A partly filled 5f shell has several states in r²SCAN, and a calculation can end in one that is up to 0.1 eV per atom above the lowest, with another gap and another ranking of the magnetic orders.", "The ground state's moments on uranium are the spins alone, without the orbital moments that spin–orbit coupling brings. The real moments on uranium, and their order, may be quite different, or they may vanish.", "r²SCAN puts the filled 5f levels of uranium too high and the empty ones too low, so the real gap may be much wider than r²SCAN's.", "With spin–orbit coupling a gap in r²SCAN+rVV10 is usually too narrow, so it needn't be nearer the real one than the gap without.", "r²SCAN+rVV10 can choose the wrong magnetic order, or give one to a crystal that really has none."], "caution": "Some of these results are doubtful; see the notes after them.", "structure": {"cell": {"a": 12.057, "c": 13.699}, "sites": [["Ba", "18e", 0.3793, 0, 0.25], ["Mg", "6b", 0, 0, 0], ["U", "6a", 0, 0, 0.25], ["S", "36f", 0.0254, 0.1805, 0.3824]], "relaxed_in": "r²SCAN+rVV10", "starting_structure": "a guess, made by putting other elements into another crystal's structure, and relaxing or resizing it with learned potentials"}, "values": {"curie_temperature_K": null}, "ground_state": {"method": "r²SCAN+rVV10", "program": "dft", "energy_above_hull_meV_per_atom": 0, "magnetic_order": "ferromagnetic", "kind_of_order_is_decided_in_this_method": false}, "notes_on_the_results": {"notes": ["Because of the f moments of U, none of the figures below is given as a value.", "They are fitted to E = −Σ J e·e over pairs of unit vectors, so a positive J favours parallel spins. There are 3 couplings, out to 8.3 Å, which take in those of longer bonds. The fit misses the energies by 0.03 meV per spin, where those energies span 1.0 meV per spin. So large a misfit could hide weak couplings that matter, so the results are rough. The spins are U 2.0 μB, by the orders' net moments. Spin–orbit coupling is left out, and the functional describes the f moments of U badly, so what follows may be far from the truth.", "The chief couplings in meV, each with the first atom's number of such neighbours: U–U +0.20 (2 at 6.85 Å), +0.10 (6 at 7.33 Å), −0.08 (6 at 8.33 Å).", "All of one atom's couplings add up to: U +0.52 meV.", "Cooled in UppASD, the model ends in a spiral with a period of about 10 Å, 0.02 meV per spin below this order. That gain is 7.9% of the cooled state's energy. In that state the U–U pairs at 7.33 Å that are parallel in this order have a mean cosine of −0.17, and the U–U pairs at 8.33 Å that are parallel in this order have a mean cosine of −0.94. The gain is under twice what the fit misses its own energies by, so it doesn't show which state is really lower.", "In a classical Monte Carlo (UppASD) the cooled state orders at 1.1 K, against 2.1 K in mean field. That state isn't the collinear order that was calculated. The order's stiffness depends on distant couplings, which stand in for all longer ones, so the Monte Carlo's figure is rough. The Curie–Weiss temperature is +2.0 K for these classical spins.", "The remaining notes are on the crystal's structure and ground state.", "The magnetic order is undecided, since the lowest states are too close to rank with confidence.", "The gap depends on the order: in r²SCAN+rVV10 and on the same k-points, another state, with opposed spins and no net moment, has a gap that is 0.09 eV wider."]}, "run_times": {"this_property": ["r²SCAN+rVV10 single point, 10 runs (spin-polarised): from 16 s (22 atoms, 54 k-points) to 58 s (44 atoms, 3×3×3 k-mesh) on 16 vCPUs (Intel Xeon), summing to 5.5 min.", "UppASD, classical Heisenberg Monte Carlo temperature scan with the model's ground state (2 spins and 14 couplings per cell, supercells of some thousands of spins): 52 s on 16 vCPUs (AMD EPYC).", "Together these used 1.7 vCPU-hours."]}}